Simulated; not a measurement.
{"material": "P2₁/c As₂Se₃(010) on Fm-3m GeTe(100)", "family": "junctions of semiconductors and insulators", "design": {"substrate": "GeTe Fm-3m", "film": "As2Se3", "fit": 1}, "method": "One abrupt interface between two stoichiometric slabs in vacuum, at 0 K, with the film strained to the substrate. Indices are on the axes of each space group's standard setting. Each crystal was relaxed beforehand in r²SCAN+rVV10 in VASP. The learned potential PET-MAD ranked its faces and endings, and with D3 chose the arrangement, and but for magnetic metals and some other magnets set the film's thinning and inner displacements and each slab's far face, which DFT holds as they are. r²SCAN+rVV10 in our DFT code (PAW, 480 eV, dipole correction) relaxed up to 6 Å on each side of the interface, and the same atoms of each slab alone, for up to three pairs of endings. The values are those of the pair with the highest work of separation less the cost of its two cuts, which is the potential's less what the bare slabs gain in DFT. Band edges are those of the unstrained bulk crystals in HSE06, plus any spin–orbit shift from r²SCAN in VASP, lined up by the atoms' potentials in each slab's middle, and followed to the interface along any field there.", "check_against_measurements": {"summary": "The valence offsets were compared with published measurements on 103 pairs, whatever face was measured, and the conduction offsets on 40, many of them derived from measured gaps. They were 0.91 and 0.93 eV off (root mean square). Half of the valence offsets were within 0.38 eV, but 19 missed by over 1 eV, and the worst by 3.9 eV. Sorted afterwards, those with a face that is said to be made neutral by a partly filled plane, or with a warning of a field, did no better than predicting no change, and those with a gap of over 6 eV were about 1.2 eV off. The work and the dipole are unchecked. About a fifth of the library was added after this comparison: most of its magnets, ordered alloys and semimetals, every crystal of over 24 atoms, and those with Pr, Nd or a noble gas.", "properties": {"valence offset": {"bar": "missed, with a mean error in a change of 0.92 eV, against a bar of 0.35 and 1.76 for predicting no change", "least_change_taken_as_resolved": "0.95 eV"}, "conduction offset": {"bar": "missed, with a mean error in a change of 0.70 eV, against a bar of 0.35 and 1.42 for predicting no change", "least_change_taken_as_resolved": "0.95 eV"}}}, "known_limit": "Our DFT code often warns that a k-mesh, which is shifted off Γ, lacks the crystal's symmetry. For 107 bulk crystals with that warning, the HSE06 gaps were within 0.1 eV of VASP's. Its effect on the slabs is untested.", "warnings": ["Spin–orbit coupling may close or invert GeTe's gap, which these edges don't allow for, so they may be out by a few tenths of an eV.", "Nothing tests how far the two crystals would react in time, or whether this interface could be grown. Other faces, endings or oxygen contents can give very different values."], "substrate": {"formula": "GeTe", "space_group": "Fm-3m", "lattice_lengths_A": [5.945, 5.945, 5.945], "face": "(100)", "cells_in_the_ending": 1, "outer_planes_before_relaxing": "GeTe, GeTe at 3.0 Å", "on_the_relaxed_bare_face": "each element's outermost atom lies at a depth of 0.0 Å for Te and 0.2 Å for Ge", "hse06_gap_eV": 0.28, "r2scan_rvv10_gap_without_spin_orbit_coupling_eV": 0.12, "spin_orbit_coupling_included": true, "bare_ionisation_energy_eV": 4.28, "bare_electron_affinity_eV": 4.0}, "film": {"formula": "As2Se3", "space_group": "P2_1/c", "lattice_lengths_A": [4.306, 9.982, 12.828], "face": "(010)", "cells_in_the_ending": 1, "outer_planes_before_relaxing": "Se₂, As₂Se at 1.0 Å, As₂Se at 2.2 Å, Se₂ at 3.0 Å", "on_the_relaxed_bare_face": "each element's outermost atom lies at a depth of 0.0 Å for Se and 0.9 Å for As", "note": "The lattice lengths are the unstrained crystal's, and the bare levels the strained film's.", "hse06_gap_eV": 1.96, "r2scan_rvv10_gap_without_spin_orbit_coupling_eV": 1.47, "spin_orbit_coupling_included": true, "bare_ionisation_energy_eV": 5.69, "bare_electron_affinity_eV": 3.73}, "fit": "1 cell of As₂Se₃(010) on 3 of GeTe(100), with [100] along [011], in 53.0 Å² and 98 atoms; the film is strained by +4.1% and −2.4% in the plane and −0.4% along its normal", "values": {"valence_offset_eV": -1.31, "conduction_offset_eV": 0.37, "work_of_separation_J_per_m2": 0.36, "shortest_distance_across_A": 3.18, "interface_dipole_eV": 0.1, "alignment": "straddling (type I), with the lower conduction edge in GeTe and the higher valence edge in GeTe"}, "standard_errors": {}, "definitions": {"valence_offset_eV": "The film's valence edge less the substrate's.", "conduction_offset_eV": "The film's conduction edge less the substrate's.", "work_of_separation_J_per_m2": "The energy to part the interface into two relaxed slabs, with the film still strained.", "shortest_distance_across_A": "The shortest distance between an atom of the substrate and one of the film.", "interface_dipole_eV": "How far joining raises the film's levels against the substrate's, from where a common vacuum level puts them."}, "search": ["the learned potential PET-MAD, with D3's dispersion, relaxed 32 placings, and has a work of separation of 0.34 J/m² for this one", "GeTe ends, before relaxing and in one cell of its face, in GeTe, GeTe at 3.0 Å", "As₂Se₃ ends, before relaxing and in one cell of its face, in Se₂, As₂Se at 1.0 Å, As₂Se at 2.2 Å, Se₂ at 3.0 Å"], "other_endings": [], "bonding": "shortest distance across 3.18 Å (Se–Ge, the film's atom first); contacts within 1.17 times their covalent radii and 0.7 Å of both atoms' shortest: none", "structure": {"cell_A": [[4.204, 0.0, 0.0], [0.0, 12.611, 0.0], [0.0, 0.0, 60.48]], "symbols": "Ge Te Ge Te Ge Te Ge Te Ge Te Ge Te Ge Te Ge Te Ge Te Ge Te Ge Te Ge Te Ge Te Ge Te Ge Te Ge Te Ge Te Ge Te Ge Te Ge Te Ge Te Ge Te Ge Te Ge Te Se Se As As Se Se As As Se Se Se Se As As Se Se As As Se Se Se Se As As Se Se As As Se Se Se Se As As Se Se As As Se Se Se Se As As Se Se As As Se Se", "substrate_atoms": 48, "positions_from_the_learned_potential_A": [[2.1, 2.27, 7.09], [0.0, 12.49, 6.92], [4.2, 0.09, 9.75], [2.1, 2.0, 9.87], [2.1, 2.1, 12.9], [0.0, 0.0, 12.9], [0.0, 0.0, 15.87], [2.1, 2.1, 15.87], [2.1, 2.1, 18.84], [0.0, 0.0, 18.84], [0.0, 0.0, 21.81], [2.1, 2.1, 21.81], [2.1, 2.19, 24.99], [4.2, 12.52, 24.82], [0.01, 0.16, 27.65], [2.11, 2.0, 27.81], [2.1, 6.47, 7.09], [0.0, 4.08, 6.92], [4.2, 4.3, 9.75], [2.1, 6.2, 9.87], [2.1, 6.31, 12.9], [0.0, 4.2, 12.9], [0.0, 4.2, 15.87], [2.1, 6.31, 15.87], [2.1, 6.31, 18.84], [0.0, 4.2, 18.84], [0.0, 4.2, 21.81], [2.1, 6.31, 21.81], [2.1, 6.38, 24.94], [4.2, 4.1, 24.85], [0.0, 4.36, 27.67], [2.11, 6.19, 27.78], [2.1, 10.68, 7.09], [0.0, 8.29, 6.92], [4.2, 8.5, 9.75], [2.1, 10.41, 9.87], [2.1, 10.51, 12.9], [0.0, 8.41, 12.9], [4.2, 8.41, 15.87], [2.1, 10.51, 15.87], [2.1, 10.51, 18.84], [4.2, 8.41, 18.84], [0.0, 8.41, 21.81], [2.1, 10.51, 21.81], [2.09, 10.61, 24.91], [4.2, 8.3, 24.87], [0.01, 8.59, 27.66], [2.11, 10.43, 27.75], [2.43, 5.51, 53.56], [2.46, 11.2, 53.44], [3.97, 3.82, 52.69], [4.0, 0.3, 52.58], [0.51, 8.38, 52.55], [2.59, 2.06, 51.6], [1.89, 6.62, 51.5], [1.87, 10.08, 51.41], [0.34, 4.92, 50.65], [0.35, 11.81, 50.51], [0.08, 8.18, 48.63], [0.08, 2.47, 48.37], [2.77, 9.91, 47.75], [2.74, 0.79, 47.55], [2.02, 5.3, 47.53], [4.12, 11.6, 46.55], [0.64, 7.09, 46.53], [0.67, 3.61, 46.33], [2.19, 8.78, 45.71], [2.18, 1.87, 45.45], [2.36, 5.58, 43.66], [2.36, 11.29, 43.4], [3.88, 3.85, 42.78], [3.91, 0.37, 42.58], [0.43, 8.47, 42.57], [2.53, 2.16, 41.58], [1.81, 6.68, 41.57], [1.78, 10.15, 41.36], [0.26, 4.99, 40.75], [0.26, 11.88, 40.48], [0.08, 8.18, 38.69], [0.08, 2.47, 38.43], [2.77, 9.91, 37.81], [2.74, 0.79, 37.61], [2.02, 5.3, 37.59], [4.12, 11.6, 36.61], [0.64, 7.09, 36.59], [0.67, 3.61, 36.39], [2.19, 8.78, 35.77], [2.18, 1.87, 35.51], [2.51, 5.6, 33.61], [2.5, 11.21, 33.49], [4.0, 3.82, 32.84], [4.03, 0.36, 32.76], [0.56, 8.41, 32.4], [2.65, 2.11, 31.7], [1.98, 6.62, 31.48], [1.97, 10.19, 31.38], [0.44, 4.85, 30.75], [0.4, 11.95, 30.64]], "relaxed_positions_A": [[2.1, 2.27, 7.09], [0.0, 12.49, 6.92], [4.2, 0.09, 9.75], [2.1, 2.0, 9.87], [2.1, 2.1, 12.9], [0.0, 0.0, 12.9], [0.0, 0.0, 15.87], [2.1, 2.1, 15.87], [2.1, 2.1, 18.84], [0.0, 0.0, 18.84], [0.0, 0.0, 21.81], [2.1, 2.1, 21.81], [2.06, 2.2, 25.01], [4.18, 12.61, 24.81], [-0.05, 0.17, 27.59], [2.07, 2.1, 27.8], [2.1, 6.47, 7.09], [0.0, 4.08, 6.92], [4.2, 4.3, 9.75], [2.1, 6.2, 9.87], [2.1, 6.31, 12.9], [0.0, 4.2, 12.9], [0.0, 4.2, 15.87], [2.1, 6.31, 15.87], [2.1, 6.31, 18.84], [0.0, 4.2, 18.84], [0.0, 4.2, 21.81], [2.1, 6.31, 21.81], [2.05, 6.39, 24.96], [4.18, 4.2, 24.84], [-0.05, 4.37, 27.61], [2.07, 6.31, 27.78], [2.1, 10.68, 7.09], [0.0, 8.29, 6.92], [4.2, 8.5, 9.75], [2.1, 10.41, 9.87], [2.1, 10.51, 12.9], [0.0, 8.41, 12.9], [4.2, 8.41, 15.87], [2.1, 10.51, 15.87], [2.1, 10.51, 18.84], [4.2, 8.41, 18.84], [0.0, 8.41, 21.81], [2.1, 10.51, 21.81], [2.05, 10.62, 24.93], [4.18, 8.4, 24.85], [-0.04, 8.58, 27.6], [2.08, 10.51, 27.74], [2.51, 5.48, 53.51], [2.54, 11.17, 53.39], [4.04, 3.78, 52.65], [4.07, 0.26, 52.54], [0.59, 8.35, 52.5], [2.67, 2.03, 51.55], [1.97, 6.58, 51.45], [1.95, 10.05, 51.36], [0.42, 4.89, 50.6], [0.43, 11.78, 50.46], [0.16, 8.15, 48.58], [0.16, 2.44, 48.32], [2.85, 9.88, 47.7], [2.81, 0.75, 47.51], [2.1, 5.27, 47.48], [4.2, 11.57, 46.51], [0.71, 7.06, 46.48], [0.75, 3.58, 46.29], [2.26, 8.75, 45.66], [2.26, 1.84, 45.41], [2.44, 5.55, 43.61], [2.44, 11.26, 43.35], [3.95, 3.82, 42.73], [3.99, 0.33, 42.53], [0.5, 8.44, 42.52], [2.61, 2.13, 41.53], [1.89, 6.65, 41.52], [1.85, 10.12, 41.32], [0.34, 4.96, 40.7], [0.34, 11.85, 40.44], [0.16, 8.15, 38.64], [0.16, 2.44, 38.38], [2.85, 9.88, 37.76], [2.81, 0.75, 37.57], [2.1, 5.27, 37.54], [4.2, 11.57, 36.57], [0.71, 7.06, 36.54], [0.75, 3.58, 36.35], [2.26, 8.75, 35.72], [2.26, 1.84, 35.47], [2.54, 5.64, 33.6], [2.51, 11.25, 33.46], [4.03, 3.85, 32.82], [4.05, 0.38, 32.75], [0.58, 8.44, 32.42], [2.69, 2.15, 31.67], [1.99, 6.66, 31.46], [1.97, 10.22, 31.36], [0.47, 4.88, 30.73], [0.42, 11.98, 30.62]], "largest_force_eV_per_A": 0.072}, "run_times": ["structure search with the learned potential PET-MAD and D3 (98 atoms): 187 s on 16 vCPUs (AMD EPYC).", "r²SCAN+rVV10 potentials and edges of a bulk crystal in our DFT code, 2 runs (2 to 20 atoms): 3 to 7 s each on 16 vCPUs (AMD EPYC).", "HSE06 band edges of a bulk crystal in our DFT code, 2 runs (2 to 20 atoms): 5 to 35 s each on 16 vCPUs (AMD EPYC).", "r²SCAN+rVV10 relaxation of a slab in our DFT code, 3 runs (48 to 98 atoms): 59 to 962 s each on 16 vCPUs (AMD EPYC, Intel Xeon).", "r²SCAN+rVV10 single point of a slab in our DFT code, 3 runs (48 to 98 atoms): 24 to 232 s each on 16 vCPUs (AMD EPYC, Intel Xeon)."]}